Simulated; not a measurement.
{"material": "Pmc2₁ AlInN₂(100) [wurtzite (11-20)] on P-4m2 AlInP₂(112) [zincblende (110)]", "family": "junctions of semiconductors and insulators", "design": {"substrate": "AlInP2", "film": "AlInN2", "fit": 1}, "method": "One abrupt interface between two stoichiometric slabs in vacuum, at 0 K, with the film strained to the substrate. Indices are on the axes of each space group's standard setting. Each crystal was relaxed beforehand in r²SCAN+rVV10 in VASP. The learned potential PET-MAD ranked its faces and endings, and with D3 chose the arrangement, and but for magnetic metals and some other magnets set the film's thinning and inner displacements and each slab's far face, which DFT holds as they are. r²SCAN+rVV10 in our DFT code (PAW, 480 eV, dipole correction) relaxed up to 6 Å on each side of the interface, and the same atoms of each slab alone, for up to three pairs of endings. The values are those of the pair with the highest work of separation less the cost of its two cuts, which is the potential's less what the bare slabs gain in DFT. Band edges are those of the unstrained bulk crystals in HSE06, plus any spin–orbit shift from r²SCAN in VASP, lined up by the atoms' potentials in each slab's middle, and followed to the interface along any field there.", "check_against_measurements": {"summary": "The valence offsets were compared with published measurements on 103 pairs, whatever face was measured, and the conduction offsets on 40, many of them derived from measured gaps. They were 0.91 and 0.93 eV off (root mean square). Half of the valence offsets were within 0.38 eV, but 19 missed by over 1 eV, and the worst by 3.9 eV. Sorted afterwards, those with a face that is said to be made neutral by a partly filled plane, or with a warning of a field, did no better than predicting no change, and those with a gap of over 6 eV were about 1.2 eV off. The work and the dipole are unchecked. About a fifth of the library was added after this comparison: most of its magnets, ordered alloys and semimetals, every crystal of over 24 atoms, and those with Pr, Nd or a noble gas.", "properties": {"valence offset": {"bar": "missed, with a mean error in a change of 0.92 eV, against a bar of 0.35 and 1.76 for predicting no change", "least_change_taken_as_resolved": "0.95 eV"}, "conduction offset": {"bar": "missed, with a mean error in a change of 0.70 eV, against a bar of 0.35 and 1.42 for predicting no change", "least_change_taken_as_resolved": "0.95 eV"}}}, "warnings": ["Under this face, AlInN₂'s ordered cell has planes with unlike shares of In and Al, where a random alloy's are alike. So its bare levels and the values belong to this ordering and ending, and needn't be the alloy's.", "AlInP₂ is a small ordered cell, which stands for a crystal whose mixed atoms are usually disordered. Its gap and band edges may differ from a random one's by a few tenths of an eV.", "AlInN₂ is a small ordered cell, which stands for a crystal whose mixed atoms are usually disordered. Its gap and band edges may differ from a random one's by a few tenths of an eV.", "Nothing tests how far the two crystals would react in time, or whether this interface could be grown. Other faces, endings or oxygen contents can give very different values."], "substrate": {"formula": "AlInP2", "space_group": "P-4m2", "lattice_lengths_A": [4.0, 4.0, 5.688], "face": "(112)", "cells_in_the_ending": 1, "outer_planes_before_relaxing": "AlInP₂, AlInP₂ at 2.1 Å", "on_the_relaxed_bare_face": "each element's outermost atom lies at a depth of 0.0 Å for P, 0.7 Å for In and 0.8 Å for Al", "hse06_gap_eV": 2.19, "r2scan_rvv10_gap_without_spin_orbit_coupling_eV": 1.84, "spin_orbit_coupling_included": true, "bare_ionisation_energy_eV": 5.84, "bare_electron_affinity_eV": 3.65}, "film": {"formula": "AlInN2", "space_group": "Pmc2_1", "lattice_lengths_A": [3.288, 5.762, 5.368], "face": "(100)", "cells_in_the_ending": 1, "outer_planes_before_relaxing": "In₂N₂, Al₂N₂ at 1.6 Å", "on_the_relaxed_bare_face": "each element's outermost atom lies at a depth of 0.0 Å for N, 0.0 Å for In and 1.6 Å for Al", "note": "The lattice lengths are the unstrained crystal's, and the bare levels the strained film's.", "hse06_gap_eV": 2.51, "r2scan_rvv10_gap_without_spin_orbit_coupling_eV": 1.75, "spin_orbit_coupling_included": true, "bare_ionisation_energy_eV": 5.64, "bare_electron_affinity_eV": 3.12}, "fit": "3 cells of AlInN₂(100) on 2 of AlInP₂(112), with [010] along [1-10], in 90.7 Å² and 216 atoms; the film is strained by −0.4% and −1.8% in the plane and +1.0% along its normal", "values": {"valence_offset_eV": -0.59, "conduction_offset_eV": -0.26, "work_of_separation_J_per_m2": 1.62, "shortest_distance_across_A": 1.72, "interface_dipole_eV": -0.79, "alignment": "staggered (type II), with the lower conduction edge in AlInN₂ and the higher valence edge in AlInP₂"}, "standard_errors": {}, "definitions": {"valence_offset_eV": "The film's valence edge less the substrate's.", "conduction_offset_eV": "The film's conduction edge less the substrate's.", "work_of_separation_J_per_m2": "The energy to part the interface into two relaxed slabs, with the film still strained.", "shortest_distance_across_A": "The shortest distance between an atom of the substrate and one of the film.", "interface_dipole_eV": "How far joining raises the film's levels against the substrate's, from where a common vacuum level puts them."}, "search": ["the learned potential PET-MAD, with D3's dispersion, relaxed 64 placings of 2 pairs of endings, and has a work of separation of 1.66 J/m² for this one", "AlInP₂ ends, before relaxing and in one cell of its face, in AlInP₂, AlInP₂ at 2.1 Å", "AlInN₂ ends, before relaxing and in one cell of its face, in In₂N₂, Al₂N₂ at 1.6 Å", "AlInP₂'s indices are on its ordered cell's axes, and its (112) is the (110) face of its parent zincblende", "AlInN₂'s indices are on its ordered cell's axes, and its (100) is the (11-20) face of its parent wurtzite"], "other_endings": ["in the same DFT with AlInN₂ ending in Al₂N₂, In₂N₂ at 1.6 Å, which ranks 0.44 J/m² behind: valence offset −1.27 eV, conduction offset −0.94 eV, dipole −0.31 eV and work of separation 1.19 J/m², with a bare ionisation energy of 6.80 eV for AlInN₂ and N–P nearest across (its joined cell's furthest atom, of Al, moved 0.70 Å; less sure, for a field in a slab)"], "bonding": "shortest distance across 1.72 Å (N–P, the film's atom first); contacts within 1.17 times their covalent radii and 0.7 Å of both atoms' shortest: N–P 2.2 per nm² at 1.72–1.74 Å, N–Al 2.2 per nm² at 1.87–1.88 Å, N–In 1.1 per nm² at 2.26 Å, In–P 2.2 per nm² at 2.45–2.48 Å, In–In 2.2 per nm² at 2.59–2.74 Å", "structure": {"cell_A": [[5.656, 0.0, 0.0], [0.0, 16.043, 0.0], [0.0, 0.0, 50.4]], "symbols": "P In Al P P In Al P P In Al P P In Al P P In Al P P In Al P P In Al P P In Al P P In Al P P In Al P P In Al P P In Al P P In Al P P In Al P P In Al P P In Al P P In Al P P In Al P Al Al N N In In N N Al Al N N In In N N Al Al N N In In N N Al Al N N In In N N Al Al N N In In N N Al Al N N In In N N Al Al N N In In N N Al Al N N In In N N Al Al N N In In N N Al Al N N In In N N Al Al N N In In N N Al Al N N In In N N Al Al N N In In N N Al Al N N In In N N Al Al N N In In N N Al Al N N In In N N Al Al N N In In N N Al Al N N In In N N", "substrate_atoms": 72, "positions_from_the_learned_potential_A": [[4.18, 5.84, 6.97], [5.26, 7.99, 7.65], [5.23, 3.91, 7.69], [3.98, 2.04, 7.13], [1.39, 3.85, 9.17], [2.83, 5.94, 9.14], [2.82, 1.95, 9.19], [1.42, 0.02, 9.36], [4.22, 1.86, 11.14], [5.63, 3.96, 11.29], [5.64, 7.96, 11.28], [4.2, 6.05, 11.31], [1.41, 7.88, 13.17], [2.83, 1.95, 13.26], [2.83, 5.96, 13.26], [1.41, 4.05, 13.35], [4.24, 5.88, 15.17], [5.66, 7.98, 15.26], [-0.0, 3.97, 15.26], [4.24, 2.05, 15.35], [1.41, 3.89, 17.18], [2.83, 5.98, 17.27], [2.83, 1.97, 17.27], [1.41, 0.06, 17.36], [4.28, 1.94, 19.08], [0.02, 4.05, 19.31], [0.09, 7.99, 19.38], [4.24, 6.11, 19.49], [1.54, 7.92, 21.42], [2.64, 2.02, 20.95], [2.97, 5.93, 21.53], [1.38, 4.14, 21.51], [4.4, 5.46, 23.64], [5.43, 15.97, 22.77], [0.15, 3.4, 23.46], [4.14, 1.99, 22.89], [4.18, 13.87, 6.97], [5.26, 16.01, 7.65], [5.23, 11.93, 7.69], [3.98, 10.06, 7.13], [1.39, 11.87, 9.17], [2.83, 13.96, 9.14], [2.82, 9.97, 9.19], [1.42, 8.04, 9.36], [4.22, 9.88, 11.14], [5.63, 11.98, 11.29], [5.64, 15.98, 11.28], [4.2, 14.07, 11.31], [1.41, 15.9, 13.17], [2.83, 9.97, 13.26], [2.83, 13.98, 13.26], [1.41, 12.07, 13.35], [4.24, 13.9, 15.17], [5.66, 16.0, 15.26], [-0.0, 11.99, 15.26], [4.24, 10.07, 15.35], [1.41, 11.91, 17.18], [2.83, 14.0, 17.27], [2.83, 9.99, 17.27], [1.41, 8.08, 17.36], [4.23, 9.85, 19.28], [0.02, 11.92, 19.29], [5.57, 16.0, 19.13], [4.29, 14.03, 19.26], [1.39, 15.89, 20.91], [3.01, 10.07, 21.51], [2.71, 13.95, 20.99], [1.41, 12.05, 21.43], [4.1, 13.89, 22.8], [0.03, 7.93, 23.45], [0.27, 12.66, 23.47], [4.4, 10.61, 23.79], [4.35, 15.66, 43.11], [0.1, 2.29, 43.11], [4.26, 13.91, 43.43], [0.19, 0.54, 43.43], [3.19, 2.39, 41.81], [1.26, 15.76, 41.81], [3.31, 0.22, 41.69], [1.13, 13.59, 41.69], [4.15, 15.73, 40.04], [0.29, 2.35, 40.04], [4.26, 13.85, 40.09], [0.19, 0.47, 40.09], [3.22, 2.38, 38.41], [1.23, 15.71, 38.41], [3.31, 0.21, 38.41], [1.14, 13.54, 38.41], [4.14, 15.74, 36.75], [0.31, 2.34, 36.75], [4.28, 13.86, 36.75], [0.18, 0.47, 36.75], [3.22, 2.38, 35.09], [1.23, 15.71, 35.09], [3.31, 0.21, 35.09], [1.14, 13.54, 35.09], [4.14, 15.74, 33.43], [0.31, 2.34, 33.43], [4.28, 13.86, 33.43], [0.18, 0.47, 33.43], [3.22, 2.38, 31.77], [1.23, 15.71, 31.77], [3.31, 0.21, 31.77], [1.14, 13.54, 31.77], [4.14, 15.74, 30.11], [0.31, 2.34, 30.11], [4.28, 13.86, 30.11], [0.18, 0.47, 30.11], [3.2, 2.39, 28.45], [1.2, 15.75, 28.42], [3.25, 0.24, 28.58], [1.13, 13.56, 28.43], [4.05, 15.74, 26.99], [0.22, 2.42, 26.77], [4.3, 13.85, 26.82], [0.04, 0.56, 26.84], [3.06, 2.08, 25.11], [0.91, 15.75, 25.1], [2.92, 16.04, 25.59], [1.04, 13.29, 25.06], [4.35, 10.31, 43.11], [0.1, 12.99, 43.11], [4.26, 8.57, 43.43], [0.19, 11.24, 43.43], [3.19, 13.09, 41.81], [1.26, 10.41, 41.81], [3.31, 10.92, 41.69], [1.13, 8.24, 41.69], [4.15, 10.38, 40.04], [0.29, 13.04, 40.04], [4.26, 8.5, 40.09], [0.19, 11.17, 40.09], [3.22, 13.07, 38.41], [1.23, 10.36, 38.41], [3.31, 10.9, 38.41], [1.14, 8.19, 38.41], [4.14, 10.39, 36.75], [0.31, 13.04, 36.75], [4.28, 8.51, 36.75], [0.18, 11.16, 36.75], [3.22, 13.07, 35.09], [1.23, 10.36, 35.09], [3.31, 10.9, 35.09], [1.14, 8.19, 35.09], [4.14, 10.39, 33.43], [0.31, 13.04, 33.43], [4.28, 8.51, 33.43], [0.18, 11.16, 33.43], [3.22, 13.07, 31.77], [1.23, 10.36, 31.77], [3.31, 10.9, 31.77], [1.14, 8.19, 31.77], [4.14, 10.39, 30.11], [0.31, 13.04, 30.11], [4.28, 8.51, 30.11], [0.18, 11.16, 30.11], [3.21, 13.05, 28.46], [1.26, 10.36, 28.5], [3.32, 10.89, 28.45], [1.17, 8.2, 28.49], [4.19, 10.37, 26.86], [0.29, 12.99, 26.8], [4.32, 8.51, 26.78], [0.22, 11.13, 26.82], [3.15, 13.76, 25.05], [1.27, 10.47, 25.12], [3.43, 10.87, 25.14], [1.27, 8.26, 25.26], [4.35, 4.96, 43.11], [0.1, 7.64, 43.11], [4.26, 3.22, 43.43], [0.19, 5.89, 43.43], [3.19, 7.74, 41.81], [1.26, 5.06, 41.81], [3.31, 5.57, 41.69], [1.13, 2.9, 41.69], [4.15, 5.03, 40.04], [0.29, 7.7, 40.04], [4.26, 3.15, 40.09], [0.19, 5.82, 40.09], [3.22, 7.72, 38.41], [1.23, 5.02, 38.41], [3.31, 5.55, 38.41], [1.14, 2.84, 38.41], [4.14, 5.04, 36.75], [0.31, 7.69, 36.75], [4.28, 3.17, 36.75], [0.18, 5.81, 36.75], [3.22, 7.72, 35.09], [1.23, 5.02, 35.09], [3.31, 5.55, 35.09], [1.14, 2.84, 35.09], [4.14, 5.04, 33.43], [0.31, 7.69, 33.43], [4.28, 3.17, 33.43], [0.18, 5.81, 33.43], [3.22, 7.72, 31.77], [1.23, 5.02, 31.77], [3.31, 5.55, 31.77], [1.14, 2.84, 31.77], [4.14, 5.04, 30.11], [0.31, 7.69, 30.11], [4.28, 3.17, 30.11], [0.18, 5.81, 30.11], [3.25, 7.71, 28.44], [1.25, 5.04, 28.47], [3.34, 5.54, 28.41], [1.1, 2.89, 28.41], [4.19, 5.02, 26.78], [0.36, 7.73, 26.85], [4.16, 3.16, 26.67], [0.21, 5.85, 26.78], [3.33, 7.96, 24.97], [1.36, 5.22, 25.14], [3.46, 5.66, 25.08], [1.06, 3.05, 25.08]], "relaxed_positions_A": [[4.18, 5.84, 6.97], [5.26, 7.99, 7.65], [5.23, 3.91, 7.69], [3.98, 2.04, 7.13], [1.39, 3.85, 9.17], [2.83, 5.94, 9.14], [2.82, 1.95, 9.19], [1.42, 0.02, 9.36], [4.22, 1.86, 11.14], [5.63, 3.96, 11.29], [5.64, 7.96, 11.28], [4.2, 6.05, 11.31], [1.41, 7.88, 13.17], [2.83, 1.95, 13.26], [2.83, 5.96, 13.26], [1.41, 4.05, 13.35], [4.24, 5.88, 15.17], [5.66, 7.98, 15.26], [0.0, 3.97, 15.26], [4.24, 2.05, 15.35], [1.41, 3.89, 17.18], [2.83, 5.98, 17.27], [2.83, 1.97, 17.27], [1.41, 0.06, 17.36], [4.28, 1.95, 19.08], [0.02, 4.07, 19.32], [0.12, 8.0, 19.42], [4.24, 6.13, 19.48], [1.57, 7.93, 21.46], [2.61, 2.06, 20.93], [2.97, 5.92, 21.54], [1.34, 4.15, 21.53], [4.4, 5.35, 23.66], [5.46, 16.04, 22.74], [0.1, 3.36, 23.5], [4.09, 1.99, 22.87], [4.18, 13.87, 6.97], [5.26, 16.01, 7.65], [5.23, 11.93, 7.69], [3.98, 10.06, 7.13], [1.39, 11.87, 9.17], [2.83, 13.96, 9.14], [2.82, 9.97, 9.19], [1.42, 8.04, 9.36], [4.22, 9.88, 11.14], [5.63, 11.98, 11.29], [5.64, 15.98, 11.28], [4.2, 14.07, 11.31], [1.41, 15.9, 13.17], [2.83, 9.97, 13.26], [2.83, 13.98, 13.26], [1.41, 12.07, 13.35], [4.24, 13.9, 15.17], [5.66, 16.0, 15.26], [0.0, 11.99, 15.26], [4.24, 10.07, 15.35], [1.41, 11.91, 17.18], [2.83, 14.0, 17.27], [2.83, 9.99, 17.27], [1.41, 8.08, 17.36], [4.24, 9.85, 19.29], [0.03, 11.91, 19.33], [5.55, 16.0, 19.13], [4.28, 14.02, 19.27], [1.4, 15.91, 20.86], [3.07, 10.1, 21.58], [2.68, 13.95, 20.99], [1.38, 12.05, 21.5], [4.09, 14.01, 22.76], [-0.09, 7.91, 23.43], [0.18, 12.74, 23.51], [4.48, 10.79, 23.78], [4.31, 15.61, 43.13], [0.05, 2.24, 43.12], [4.21, 13.87, 43.45], [0.15, 0.5, 43.44], [3.14, 2.35, 41.82], [1.21, 15.71, 41.82], [3.27, 0.18, 41.7], [1.09, 13.54, 41.7], [4.11, 15.68, 40.05], [0.25, 2.3, 40.06], [4.21, 13.8, 40.1], [0.15, 0.42, 40.1], [3.18, 2.33, 38.43], [1.18, 15.66, 38.43], [3.26, 0.16, 38.43], [1.09, 13.49, 38.43], [4.09, 15.69, 36.77], [0.27, 2.29, 36.77], [4.24, 13.81, 36.77], [0.14, 0.42, 36.77], [3.18, 2.33, 35.1], [1.18, 15.66, 35.11], [3.26, 0.16, 35.11], [1.09, 13.49, 35.1], [4.09, 15.69, 33.44], [0.27, 2.29, 33.44], [4.24, 13.81, 33.44], [0.14, 0.42, 33.45], [3.18, 2.33, 31.78], [1.18, 15.66, 31.79], [3.26, 0.16, 31.78], [1.09, 13.49, 31.78], [4.09, 15.69, 30.12], [0.27, 2.29, 30.12], [4.24, 13.81, 30.12], [0.14, 0.42, 30.13], [3.17, 2.34, 28.44], [1.15, 15.71, 28.41], [3.2, 0.19, 28.61], [1.08, 13.51, 28.44], [4.01, 15.71, 27.0], [0.18, 2.4, 26.76], [4.25, 13.82, 26.81], [-0.01, 0.53, 26.85], [3.01, 2.08, 25.1], [0.85, 15.75, 25.1], [2.87, 16.05, 25.63], [1.02, 13.34, 25.07], [4.31, 10.27, 43.13], [0.05, 12.94, 43.12], [4.21, 8.52, 43.45], [0.15, 11.19, 43.44], [3.14, 13.04, 41.82], [1.21, 10.36, 41.82], [3.27, 10.87, 41.7], [1.09, 8.2, 41.7], [4.11, 10.33, 40.05], [0.25, 13.0, 40.06], [4.21, 8.45, 40.1], [0.15, 11.12, 40.1], [3.18, 13.02, 38.43], [1.18, 10.32, 38.43], [3.26, 10.85, 38.43], [1.09, 8.15, 38.43], [4.09, 10.34, 36.77], [0.27, 12.99, 36.77], [4.24, 8.47, 36.77], [0.14, 11.11, 36.77], [3.18, 13.02, 35.1], [1.18, 10.32, 35.11], [3.26, 10.85, 35.11], [1.09, 8.15, 35.1], [4.09, 10.34, 33.44], [0.27, 12.99, 33.44], [4.24, 8.47, 33.44], [0.14, 11.11, 33.45], [3.18, 13.02, 31.78], [1.18, 10.32, 31.79], [3.26, 10.85, 31.78], [1.09, 8.15, 31.78], [4.09, 10.34, 30.12], [0.27, 12.99, 30.12], [4.24, 8.47, 30.12], [0.14, 11.11, 30.13], [3.18, 13.01, 28.45], [1.21, 10.32, 28.47], [3.29, 10.85, 28.46], [1.12, 8.16, 28.51], [4.15, 10.32, 26.84], [0.26, 12.96, 26.78], [4.27, 8.46, 26.83], [0.19, 11.09, 26.78], [3.12, 13.82, 25.01], [1.21, 10.35, 25.05], [3.38, 10.7, 25.1], [1.2, 8.13, 25.28], [4.31, 4.92, 43.13], [0.05, 7.59, 43.12], [4.21, 3.17, 43.45], [0.15, 5.85, 43.44], [3.14, 7.69, 41.82], [1.21, 5.02, 41.82], [3.27, 5.53, 41.7], [1.09, 2.85, 41.7], [4.11, 4.99, 40.05], [0.25, 7.65, 40.06], [4.21, 3.1, 40.1], [0.15, 5.77, 40.1], [3.18, 7.68, 38.43], [1.18, 4.97, 38.43], [3.26, 5.51, 38.43], [1.09, 2.8, 38.43], [4.09, 4.99, 36.77], [0.27, 7.64, 36.77], [4.24, 3.12, 36.77], [0.14, 5.77, 36.77], [3.18, 7.68, 35.1], [1.18, 4.97, 35.11], [3.26, 5.51, 35.11], [1.09, 2.8, 35.1], [4.09, 4.99, 33.44], [0.27, 7.64, 33.44], [4.24, 3.12, 33.44], [0.14, 5.77, 33.45], [3.18, 7.68, 31.78], [1.18, 4.97, 31.79], [3.26, 5.51, 31.78], [1.09, 2.8, 31.78], [4.09, 4.99, 30.12], [0.27, 7.64, 30.12], [4.24, 3.12, 30.12], [0.14, 5.77, 30.13], [3.2, 7.66, 28.45], [1.19, 4.98, 28.47], [3.29, 5.49, 28.43], [1.06, 2.83, 28.44], [4.12, 4.99, 26.77], [0.29, 7.68, 26.87], [4.11, 3.12, 26.68], [0.15, 5.8, 26.8], [3.3, 7.96, 24.97], [1.28, 5.32, 25.09], [3.42, 5.64, 25.07], [1.03, 3.06, 25.11]], "largest_force_eV_per_A": 0.087}, "run_times": ["structure search with the learned potential PET-MAD and D3 (216 atoms): 480 s on 16 vCPUs (Intel Xeon).", "r²SCAN+rVV10 potentials and edges of a bulk crystal in our DFT code, 2 runs (4 to 8 atoms): 5 s each on 16 vCPUs (AMD EPYC).", "HSE06 band edges of a bulk crystal in our DFT code, 2 runs (4 to 8 atoms): 7 to 9 s each on 16 vCPUs (AMD EPYC).", "r²SCAN+rVV10 relaxation of a slab in our DFT code, 5 runs (72 to 216 atoms): 56 to 1,741 s each on 16 vCPUs (AMD EPYC).", "r²SCAN+rVV10 single point of a slab in our DFT code, 5 runs (72 to 216 atoms): 35 to 236 s each on 16 vCPUs (AMD EPYC, Intel Xeon)."]}